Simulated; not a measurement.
{"series": "The cleavage of zinc-blende crystals on (3 1 0)", "what_changes": "the crystal", "about": "These values are gathered from the members' own records, and the series may have further members that aren't given here. A pair of members is compared in the methods that have both. The methods disagree on it if two put it in opposite orders, each by more than any stated margin, and it's otherwise too close to tell if one is within that margin. Signs are counted likewise. A percentage is null where the mean size is within the margin. Agreement between methods doesn't show that they're right.", "quantities": [{"quantity": "the rigid work of separation, in J/m²", "methods_and_checks": ["The work of separation is the energy to part the crystal at a cut, per unit area, and so is the sum of the two new faces' energies. The rigid one moves the two sides apart with no atom relaxed, and the traction is its slope with the opening. r²SCAN relaxed a member in VASP 6.6.1 (a patched build), and any other functional is a single point on its structures, strained to its own lattice but for HSE06 and r²SCAN+rVV10. On the cases calculated so far, the main method missed its check against published measurements, most of them taken from abstracts or at second hand: Griffith's toughness was off by 31% (0.18 MPa√m) at the median of 37 measured planes of brittle crystals, and too low in 25, and the order was right in 92% of the pairs whose measurements differ by over 30%. The plane of lowest toughness was one that is seen to cleave most readily in 36 of 47 crystals."], "members": [{"member": "GaAs", "note": "A trial of moments didn't converge, so a lower magnetic state may have been missed. One of the structures that were tried didn't converge, or ran out of time, so a lower one may have been missed. r²SCAN gave no result in the wider cells, so a reconstruction may have been missed. Our computing time ended before its runs did. A form in a wider cell had already reached a work about 21% lower, on the coarser mesh. So the relaxed work isn't this plane's lowest, and no toughness is given.", "r2SCAN": 3.29, "PBEsol": 3.24, "r2SCAN+rVV10": 3.57}, {"member": "InP", "r2SCAN": 3.06, "PBEsol": 3.09, "r2SCAN+rVV10": 3.32}], "agreement": {"margin": 0.03, "all methods": {"on_each_member's_sign": {"agree": 2, "disagree": 0}, "on_each_pair's_order": {"agree": 1, "disagree": 0}}, "PBEsol against r2SCAN": {"on_each_member's_sign": {"agree": 2, "disagree": 0}, "on_each_pair's_order": {"agree": 1, "disagree": 0}, "mean_difference": -0.01, "mean_absolute_difference_as_percent_of_the_mean_size": 1.3, "mean_absolute_difference_in_changes_between_members_as_percent_of_their_mean_size": 34.8}, "r2SCAN+rVV10 against r2SCAN": {"on_each_member's_sign": {"agree": 2, "disagree": 0}, "on_each_pair's_order": {"agree": 1, "disagree": 0}, "mean_difference": 0.27, "mean_absolute_difference_as_percent_of_the_mean_size": 8.5, "mean_absolute_difference_in_changes_between_members_as_percent_of_their_mean_size": 8.7}}}, {"quantity": "the peak of the rigid traction, in GPa", "methods_and_checks": ["The work of separation is the energy to part the crystal at a cut, per unit area, and so is the sum of the two new faces' energies. The rigid one moves the two sides apart with no atom relaxed, and the traction is its slope with the opening. r²SCAN relaxed a member in VASP 6.6.1 (a patched build), and any other functional is a single point on its structures, strained to its own lattice but for HSE06 and r²SCAN+rVV10. On the cases calculated so far, the main method missed its check against published measurements, most of them taken from abstracts or at second hand: Griffith's toughness was off by 31% (0.18 MPa√m) at the median of 37 measured planes of brittle crystals, and too low in 25, and the order was right in 92% of the pairs whose measurements differ by over 30%. The plane of lowest toughness was one that is seen to cleave most readily in 36 of 47 crystals."], "members": [{"member": "GaAs", "note": "A trial of moments didn't converge, so a lower magnetic state may have been missed. One of the structures that were tried didn't converge, or ran out of time, so a lower one may have been missed. r²SCAN gave no result in the wider cells, so a reconstruction may have been missed. Our computing time ended before its runs did. A form in a wider cell had already reached a work about 21% lower, on the coarser mesh. So the relaxed work isn't this plane's lowest, and no toughness is given.", "r2SCAN": 21.5, "PBEsol": 20.4, "r2SCAN+rVV10": 22.1}, {"member": "InP", "r2SCAN": 18.8, "PBEsol": 18.3, "r2SCAN+rVV10": 19.4}], "agreement": {"margin": 0.3, "all methods": {"on_each_member's_sign": {"agree": 2, "disagree": 0}, "on_each_pair's_order": {"agree": 1, "disagree": 0}}, "PBEsol against r2SCAN": {"on_each_member's_sign": {"agree": 2, "disagree": 0}, "on_each_pair's_order": {"agree": 1, "disagree": 0}, "mean_difference": -0.8, "mean_absolute_difference_as_percent_of_the_mean_size": 4.0, "mean_absolute_difference_in_changes_between_members_as_percent_of_their_mean_size": 22.2}, "r2SCAN+rVV10 against r2SCAN": {"on_each_member's_sign": {"agree": 2, "disagree": 0}, "on_each_pair's_order": {"agree": 1, "disagree": 0}, "mean_difference": 0.6, "mean_absolute_difference_as_percent_of_the_mean_size": 3.0, "mean_absolute_difference_in_changes_between_members_as_percent_of_their_mean_size": 0.0}}}]}